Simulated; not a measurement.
{"subject": "Segregation of O to the Σ3 (111)[1-10] symmetric tilt boundary of Cu (fcc)", "series": ["Guests at the Σ3 (111)[1-10] symmetric tilt boundary of Cu (fcc), in which the guest changes", "O at the grain boundaries of Cu (fcc), in which the boundary changes", "O at the Σ3 (111)[1-10] symmetric tilt boundary of fcc metals, in which the host changes"], "method": "Plane-wave PAW r²SCAN, at a cutoff of 540 eV, with no spin–orbit coupling, zero-point energy or entropy. The periodic cell has 144 sites and one guest for every 0.66 nm² of the boundary, 8.8 Å from its images. Its size is fixed, and its second boundary, whose atoms are held, is 12.4 Å away. The learned potential PET-MAD proposed forms at the boundary from 33 starts. r²SCAN relaxed 6 of those forms, mostly the likeliest to be lowest. The perfect crystal, in a cell of 108 sites, was searched likewise. The starts had the guest both on sites and in holes, and an atom that it replaces goes to the perfect crystal. A guest beside a vacancy wasn't tried, and a large one may lie lower there. Relaxations ran to 0.015 eV/Å, looser than the program's default, on 6 k-points with a Gaussian smearing of 0.25 eV. Each energy is a single point on 35 k-points, at a smearing of 0.15 eV, with a search for lower electronic states, extrapolated to no smearing. In those the program solves a few k-points and interpolates to the rest, which isn't its default, and the search's trials take a coarser mesh. The other cells' meshes are about as dense. The other methods are such single points on r²SCAN's lowest structures, scaled to their own volume of Cu: PBEsol (510 eV, lengths × 0.9964) and RPBE (510 eV, lengths × 1.0269). Neighbours are an element's atoms up to 1.25 times as far as its nearest. A segregation energy is a form's energy less that of the guest's lowest form in the perfect crystal, so a negative one means that the boundary binds it. Whether the guest would dissolve or precipitate isn't tested.", "known_errors": "In our tests on 14 cases in metals, twice the area moved the lowest segregation energy by 0.04 eV on average (6% of the mean size, and at most 0.20 eV), and the change in the work of separation by 0.05 eV on average (5% of the mean size, and at most 0.39 eV). Harder searches on other potentials found a form over 0.05 eV lower, in the bulk or at the boundary, in none of 40 random cases, and on the faces in 1 of 40.", "lab_check": "This sort missed its lab check, of segregation energies in metals. Differences between guests' enthalpies in one metal were off by 0.43 eV, or 139% of their measured size. The median of three of our higher-energy boundaries stood for a polycrystal. Ours is the lowest site's energy at 0 K, while a measurement is made hot, and averages over many sites.", "clean_boundary": {"method": "r²SCAN", "crystal": "fcc", "sigma": 3, "disorientation_deg": 60.0, "energy_J_m2": 0.024, "excess_volume_A": -0.0, "work_of_separation_J_m2": 3.15, "roomiest_hole_radius_A": 1.79, "roomiest_hole_radius_in_the_bulk_A": 1.79, "repeat_in_coincidence_cells": 1, "found_by": "A search of 3,379 trials on interatomic potentials, ranked by the learned PET-MAD, varied the grains' slide, the boundary's number of atoms and its repeat, at the crystal's composition. r²SCAN relaxed the lowest candidates, and this is the lowest of those that ended soundly, or the simplest that ties with it."}, "in_the_perfect_crystal": [{"form": "interstitial", "r²SCAN": {"nearest_site_of_the_clean_cell_A": 1.79, "guest_to_neighbours_A": {"Cu": [1.96, 1.96, 1.96, 1.96, 1.97, 1.97]}, "guest_Voronoi_volume_A3": 7.6, "largest_move_of_the_host_A": 0.18, "guest_Bader_charge_e": -1.17}}, {"form": "in place of Cu", "r²SCAN": {"site_without_the_guest": {"neighbours": "12 Cu at a mean 2.53 Å", "Voronoi_volume_A3": 11.4}, "guest_off_that_site_A": 0.98, "guest_to_neighbours_A": {"Cu": [2.0, 2.0, 2.0, 2.01]}, "guest_Voronoi_volume_A3": 10.8, "largest_move_of_the_host_A": 0.07, "guest_Bader_charge_e": -1.06, "above_the_lowest_eV": 0.28}}], "at_the_boundary": [{"form": "interstitial, 1.0 Å from the plane", "such_places_per_nm2": 36.13, "r²SCAN": {"nearest_site_of_the_clean_cell_A": 1.73, "guest_to_neighbours_A": {"Cu": [1.95, 1.95, 1.95, 1.98, 1.98, 1.98]}, "guest_Voronoi_volume_A3": 7.6, "largest_move_of_the_host_A": 0.22, "guest_Bader_charge_e": -1.16, "segregation_energy_eV": -0.09}}, {"form": "interstitial, 3.1 Å from the plane", "such_places_per_nm2": 36.13, "r²SCAN": {"nearest_site_of_the_clean_cell_A": 1.76, "guest_to_neighbours_A": {"Cu": [1.96, 1.96, 1.96, 1.96, 1.96, 1.96]}, "guest_Voronoi_volume_A3": 7.5, "largest_move_of_the_host_A": 0.2, "guest_Bader_charge_e": -1.17}}, {"form": "in place of Cu, 0.6 Å from the plane", "such_places_per_nm2": 18.06, "r²SCAN": {"site_without_the_guest": {"neighbours": "12 Cu at a mean 2.53 Å", "Voronoi_volume_A3": 11.4}, "guest_off_that_site_A": 1.05, "guest_to_neighbours_A": {"Cu": [1.98, 1.99, 1.99, 1.99]}, "guest_Voronoi_volume_A3": 10.8, "largest_move_of_the_host_A": 0.08, "guest_Bader_charge_e": -1.06}}, {"form": "in place of Cu, 2.6 Å from the plane", "such_places_per_nm2": 36.13, "r²SCAN": {"site_without_the_guest": {"neighbours": "12 Cu at a mean 2.53 Å", "Voronoi_volume_A3": 11.4}, "guest_off_that_site_A": 0.98, "guest_to_neighbours_A": {"Cu": [2.0, 2.0, 2.01, 2.01]}, "guest_Voronoi_volume_A3": 10.8, "largest_move_of_the_host_A": 0.08, "guest_Bader_charge_e": -1.06}}, {"form": "interstitial, 1.5 Å from the plane", "such_places_per_nm2": 36.13, "r²SCAN": {"nearest_site_of_the_clean_cell_A": 1.49, "guest_to_neighbours_A": {"Cu": [1.84, 1.85, 1.85, 1.85]}, "guest_Voronoi_volume_A3": 9.1, "largest_move_of_the_host_A": 0.36, "guest_Bader_charge_e": -1.09}}, {"form": "interstitial, on the plane", "such_places_per_nm2": 18.06, "r²SCAN": {"nearest_site_of_the_clean_cell_A": 1.43, "guest_to_neighbours_A": {"Cu": [1.85, 1.85, 1.85, 2.07, 2.08]}, "guest_Voronoi_volume_A3": 8.6, "largest_move_of_the_host_A": 0.41, "guest_Bader_charge_e": -1.11}}], "lowest_form": {"segregation_energy_eV": {"r²SCAN": -0.09, "PBEsol": -0.09, "RPBE": -0.08}, "agreement": "The methods agree on the sign. In r²SCAN, PBEsol and RPBE the boundary binds the guest. They span 0.01 eV, or 11% of the largest."}, "cohesion": {"method": "The cell is parted at the weakest cut that was found for the clean boundary (others may be as weak) by 13 Å of vacuum, with a dipole correction, and relaxed. The change in the work of separation is the guest's energy on the faces less that in its lowest form at the boundary (Rice and Wang's measure), so a positive one strengthens it and a negative one embrittles it. This is ideal brittle parting, with no plasticity, and it matters only as far as the guest gathers there. r²SCAN relaxed 2 of the potential's forms on the faces.", "lab_check": "This sort passed its lab check, of the sign of a guest's effect on cohesion in metals. Most of those measurements are loose, and the size of the change is unchecked.", "with_the_guest_in_its_lowest_form_on_or_just_under_either_face": {"form": "added, 1.2 Å beyond the outermost plane of a face", "r²SCAN": {"guest_to_neighbours_A": {"Cu": [1.87, 1.87, 1.87]}, "largest_move_of_the_host_A": 0.14, "guest_Bader_charge_e": -1.01, "change_in_work_function_eV": 0.29, "segregation_energy_eV": -1.88}, "change_in_work_of_separation_eV_per_guest": {"r²SCAN": -1.79, "PBEsol": -1.93, "RPBE": -1.76}, "at_this_coverage": {"r²SCAN": {"J_m2": -0.43, "percent_of_the_clean_work": -13.7}}, "agreement": "The methods agree on the sign. In r²SCAN, PBEsol and RPBE it lowers the work of separation of the boundary. They span 0.17 eV, or 9% of the largest."}, "with_the_guest_left_where_that_cut_finds_it": "the same form"}, "structure": {"about": "The lowest form at the boundary, relaxed in r²SCAN, in Å, from the guest outwards. The boundary is normal to z.", "cell": [[7.585, -4.379, 0.0], [7.585, 4.379, 0.0], [0.0, 0.0, 24.772]], "atoms": "O 0.00 0.00 0.00; Cu -1.40 0.81 1.10; Cu 1.39 0.80 1.11; Cu 0.00 -1.61 1.11; Cu 1.36 -0.79 -1.20; Cu 0.00 1.57 -1.20; Cu -1.36 -0.79 -1.20; Cu 0.00 2.94 0.99; Cu 2.54 -1.47 0.99; Cu -2.54 -1.47 0.99; Cu -2.55 1.47 -1.11; Cu 2.55 1.47 -1.11; Cu 0.00 -2.94 -1.11; Cu 0.00 0.00 -3.21; Cu 0.00 1.46 3.10; Cu -1.27 -0.73 3.10; Cu 1.27 -0.74 3.10; Cu 3.82 0.74 0.98; Cu -3.82 0.74 0.98; Cu -3.81 -0.73 -1.10; Cu 3.81 -0.73 -1.10; Cu -2.54 0.01 -3.19; Cu -1.28 2.19 -3.20; Cu 1.28 2.19 -3.19; Cu -1.26 -2.21 -3.19; Cu 2.55 0.01 -3.19; Cu 1.27 -2.21 -3.19; Cu -2.55 1.47 3.09; Cu 2.56 1.47 3.09; Cu 0.01 -2.96 3.09; Cu -1.27 3.63 3.06; Cu -3.78 -0.72 3.06; Cu 1.27 3.63 3.06; Cu -2.51 -2.92 3.06; Cu 3.79 -0.72 3.06; Cu 2.52 -2.92 3.06; Cu 0.01 -0.01 5.14; Cu 5.04 -1.44 0.98; Cu -5.04 -1.44 0.98; Cu -5.05 1.45 -1.10; Cu 5.05 1.44 -1.10; Cu 0.00 4.37 -3.18; Cu -3.78 -2.19 -3.18; Cu 3.79 -2.19 -3.18; Cu -1.26 0.73 -5.25; Cu 0.01 -1.47 -5.25; Cu 1.28 0.73 -5.25; Cu -1.26 2.18 5.14; Cu -2.52 0.00 5.14; Cu 1.28 2.18 5.14; Cu -1.25 -2.20 5.14; Cu 2.54 0.00 5.14; Cu 1.27 -2.20 5.14; Cu -5.05 0.00 -3.18; Cu 5.06 0.00 -3.18; Cu 0.01 2.91 -5.24; Cu -2.52 -1.46 -5.24; Cu 2.54 -1.46 -5.24; Cu 6.31 0.70 0.98; Cu -6.31 0.70 0.98; Cu -6.31 -0.72 -1.10; Cu 6.31 -0.72 -1.10; Cu -2.53 2.92 -5.24; Cu -3.79 0.73 -5.24; Cu 3.81 0.73 -5.24; Cu 0.01 4.36 5.12; Cu -3.77 -2.19 5.12; Cu 3.79 -2.19 5.12; Cu -5.05 0.00 5.11; Cu 5.06 -0.01 5.11; Cu -1.25 0.72 7.19; Cu 1.28 0.72 7.19; Cu 0.01 -1.47 7.19; Cu -5.04 -1.46 -5.24; Cu -1.25 -0.74 -7.30; Cu 0.01 1.45 -7.30; Cu 1.28 -0.74 -7.30; Cu 0.01 2.91 7.19; Cu -2.52 -1.47 7.19; Cu 2.54 -1.47 7.19; Cu -2.52 1.45 -7.30; Cu 0.01 -2.93 -7.30; Cu 2.54 1.45 -7.30; Cu -3.78 0.72 7.18; Cu -2.52 2.91 7.18; Cu 3.81 0.72 7.18; Cu -6.31 0.72 -5.24; Cu 6.33 0.72 -5.24; Cu -1.25 3.64 -7.30; Cu -3.78 -0.74 -7.30; Cu 1.28 3.64 -7.30; Cu -2.51 -2.93 -7.30; Cu 3.81 -0.74 -7.30; Cu -5.04 -1.46 7.18; Cu -5.04 1.45 -7.30; Cu 0.02 -0.01 -9.36; Cu 0.01 1.45 9.25; Cu -1.25 -0.74 9.25; Cu 1.28 -0.74 9.24; Cu -6.31 0.72 7.18; Cu 6.33 0.72 7.18; Cu -2.51 -0.01 -9.35; Cu -1.25 2.18 -9.35; Cu -2.52 1.45 9.24; Cu -1.24 -2.20 -9.36; Cu 1.28 2.18 -9.36; Cu 2.54 1.45 9.24; Cu 0.01 -2.93 9.24; Cu 1.28 -2.20 -9.36; Cu 2.55 -0.01 -9.36; Cu -1.25 3.64 9.24; Cu -3.78 -0.74 9.24; Cu -2.51 -2.93 9.24; Cu 1.28 3.64 9.24; Cu 3.81 -0.74 9.24; Cu -3.77 2.18 -9.35; Cu 0.02 4.37 -9.35; Cu -3.77 -2.20 -9.35; Cu -5.04 -0.01 -9.36; Cu -5.04 1.45 9.24; Cu 5.08 -0.01 -9.35; Cu 0.02 -0.01 11.30; Cu -1.24 0.72 -11.42; Cu 1.29 0.72 -11.42; Cu 0.02 -1.47 -11.42; Cu -1.25 2.18 11.30; Cu -2.51 -0.01 11.30; Cu -1.24 -2.20 11.30; Cu 1.28 2.18 11.30; Cu 1.28 -2.20 11.30; Cu 2.55 -0.01 11.30; Cu 0.02 2.91 -11.42; Cu -2.50 -1.47 -11.42; Cu 2.55 -1.47 -11.42; Cu -3.77 0.72 -11.42; Cu -2.50 2.91 -11.42; Cu -1.24 -3.66 -11.42; Cu 2.55 2.91 -11.42; Cu 3.82 0.72 -11.42; Cu -3.77 2.18 11.30; Cu -3.77 -2.20 11.30; Cu 0.02 4.37 11.30; Cu -5.04 -0.01 11.30; Cu 5.08 -0.01 11.30; Cu -6.30 0.72 -11.42"}, "run_times": ["relaxations with the learned potential PET-MAD, which propose the guest's sites, 3 runs (108 to 144 atoms): 90 to 166 s each on 16 vCPUs (AMD EPYC).", "r²SCAN relaxation, 4 runs (108 to 109 atoms): 102 to 119 s each on 8 vCPUs (AMD EPYC).", "r²SCAN single point, with a search for lower electronic states, in the DFT code, 7 runs (108 to 145 atoms): 39 to 114 s each on one H200.", "PBEsol stresses of the perfect crystal, for its lattice, in the DFT code (1 atoms): 4 s on 16 vCPUs (AMD EPYC).", "PBEsol single point, with a search for lower electronic states, in the DFT code, 6 runs (108 to 145 atoms): 24 to 42 s each on one H200.", "RPBE stresses of the perfect crystal, for its lattice, in the DFT code (1 atoms): 5 s on 16 vCPUs (AMD EPYC).", "RPBE single point, with a search for lower electronic states, in the DFT code, 6 runs (108 to 145 atoms): 29 to 53 s each on one H200.", "r²SCAN relaxation, 10 runs (144 to 145 atoms): 11 to 24 s each on one H200.", "r²SCAN relaxation, 2 runs (145 atoms): 11 to 16 s each on one H100.", "r²SCAN single point, with a search for lower electronic states, in the DFT code, 6 runs (144 to 145 atoms): 56 to 80 s each on one H100."]}